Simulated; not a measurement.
{"formula": "Ti2VAl", "space_group": "Cmcm", "property": "orbital make-up of the electronic states", "method": {"name": "r²SCAN, with Löwdin's projections of the states", "program": "our DFT code", "known_error": "In our tests on 61 crystals, our DFT code and VASP agreed within 0.05 eV on a centre and 1 point on a share nine times in ten, but another choice of orbitals often changes a share by 10 to 60% of itself, and typically moves a centre by 0.1 eV, or by 0.3 for an early metal's d and 0.7 for a metal's p."}, "notes": ["Our DFT code projects the states on free atoms' orbitals, made orthogonal by Löwdin's method, and our own script averages over energy, so counts and shares are approximate.", "A shell's centre is the mean energy of the middle 80% of its filled states, over all its element's atoms, and its marks are the means around their 10% and 90% points. Its count includes its share of the bonds, so a formally empty shell has one too.", "Energies are from the Fermi level, and states are counted down to −17 eV. A shell may have gaps between its marks, so its centre is a mean and needn't be a level. Weight in a distant band can pull a mark far out, and the centre too.", "Densities of states are of both spins, and are converged to about 5%, except beside narrow peaks and in dips. Those at the Fermi level are averaged over about 0.1 eV, so beside a steep edge they take in its tail.", "The rest of the states lies in shells that aren't named, such as most elements' outer s, or in no orbital, as between the atoms. Most metals' empty p shells aren't projected on, so their neighbours' counts and shares take in part of that weight.", "The remaining notes are on the crystal's structure and ground state.", "r²SCAN can give a metal moments that are too large, or that the real one lacks, and can choose the wrong order."], "structure": {"cell": {"a": 6.139, "b": 9.247, "c": 4.529}, "sites": [["Ti", "8g", 0.2454, 0.1064, 0.25], ["V", "4c", 0, 0.3633, 0.25], ["Al", "4c", 0, 0.8469, 0.25]], "relaxed_in": "r²SCAN", "starting_structure": "a guess, made by putting other elements into another crystal's structure, and relaxing or resizing it with learned potentials"}, "values": {"filled_shells": {"Ti 3d": {"electrons_per_atom": 2.9, "centre_eV": -1.47, "lower_mark_eV": -3.4, "upper_mark_eV": -0.3}, "V 3d": {"electrons_per_atom": 3.8, "centre_eV": -1.6, "lower_mark_eV": -2.9, "upper_mark_eV": -0.6}, "Al 3p": {"electrons_per_atom": 2.7, "centre_eV": -2.41, "lower_mark_eV": -4.6, "upper_mark_eV": -0.8}}, "states_at_the_fermi_level_per_eV_per_atom": 0.56, "mean_states_per_eV_per_atom_in_ranges_from_the_fermi_level": {"−1.5 to 0 eV": 1.01, "−0.3 to 0 eV": 0.63, "0 to 0.3 eV": 0.66, "0 to 1.5 eV": 1.03}, "shares_at_the_fermi_level_percent": {"Ti 3d": 59, "V 3d": 25, "Al 3p": 6, "the rest": 10}, "states_at_the_fermi_level_per_eV_per_atom_of_its_element": {"Ti 3d": 0.66, "V 3d": 0.56, "Al 3p": 0.12}}, "ground_state": {"method": "r²SCAN", "program": "our DFT code", "energy_above_hull_meV_per_atom": 3, "magnetic_order": "ferromagnetic"}, "notes_on_the_results": {"notes": ["Within 1.5 eV of the Fermi level the density of states, per eV and atom and averaged over about 0.1 eV, is highest (1.70) at −1.40 eV. It stays above half of that from −2.38 to −1.02 eV, which reaches beyond those 1.5 eV. Within 1.5 eV of the Fermi level it is lowest (0.54) at −0.05 eV."]}, "run_times": {"this_property": ["Our DFT code, r²SCAN single point with density of states (8 atoms, 392 k-points, 2,535-point k-mesh for the density of states, spin-polarised): 23 s on 16 vCPUs (AMD EPYC)."]}}